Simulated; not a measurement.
{"series": "Reactions with HCl in the gas: protolysis, by its H–Cl, at a precursor's dmpd", "what_changes": "the precursor, which may be a fragment of one or the product of its earlier exchanges, and may never have been made", "about": "These values are gathered from the members' own records, and the series may have further members that aren't given here. A pair of members is compared in the methods that have both. The methods disagree on it if two put it in opposite orders, each by more than any stated margin, and it's otherwise too close to tell if one is within that margin. Signs are counted likewise. A percentage is null where the mean size is within the margin. Agreement between methods doesn't show that they're right.", "quantities": [{"quantity": "the reaction's enthalpy at 298 K, in kJ/mol", "methods_and_checks": ["Single points in def2-TZVPD in PySCF, on ωB97X-D3(BJ) structures (or in a few cases ωB97X-V's) that the learned potential OrbMol-v2 proposed, with harmonic thermal terms. Each is one reaction of free molecules in the gas, which was listed by rule, and the pair may react faster in another way. Against measurements on small molecules, ωB97M-V missed three of our five marks. Its reaction enthalpies are off by 7 kJ/mol on average (8%) in 27 cases with no transition metal, which passed, and by 20 (24%) in 14 with one, which missed. Its 16 rates of abstraction are off threefold on average, which passed. Its 12 other rates are off twentyfold, and their changes between like cases by 106%, which missed. The worst are its only two of transition metals: Ti(NMe2)4 with NH3 is ten million times too slow, for no known reason, and Fe(CO)4 with H2, which changes spin, 20,000 times too fast. Its 20 activation energies are off by 7 kJ/mol (42%), which missed. In that order CCSD(T), which lacks that Ti case, is off by 6%, 16%, elevenfold, eightfold and 21%. Four more cases have no calculated rate. Nearly all the rates are of silanes and germanes, and none is of Mo, W, Ru, Rh or Ir, nor of an exchange between centres, a silylation, an addition to an oxo or a transfer of O."], "members": [{"member": "Ru(EtCp)(dmpd) + HCl → Ru(EtCp)Cl + Hdmpd (dmpd is 2,4-dimethylpentadienyl, C7H11) (EtCp is ethylcyclopentadienyl, C7H9)", "ωB97M-V": 108.1, "PW6B95-D3(BJ)": 101.6, "PBE0-D3(BJ)": 110.5, "r²SCAN-D4": 108.4}, {"member": "Ru(dmpd)2 + HCl → Ru(dmpd)Cl + Hdmpd (dmpd is 2,4-dimethylpentadienyl, C7H11)", "ωB97M-V": 79.1, "PW6B95-D3(BJ)": 69.5, "PBE0-D3(BJ)": 73.5, "r²SCAN-D4": 70.6}], "agreement": {"margin": 4.0, "all methods": {"on_each_member's_sign": {"agree": 2, "disagree": 0}, "on_each_pair's_order": {"agree": 1, "disagree": 0}}, "PW6B95-D3(BJ) against ωB97M-V": {"on_each_member's_sign": {"agree": 2, "disagree": 0}, "on_each_pair's_order": {"agree": 1, "disagree": 0}, "mean_difference": -8.05, "mean_absolute_difference_as_percent_of_the_mean_size": 8.6, "mean_absolute_difference_in_changes_between_members_as_percent_of_their_mean_size": 10.7}, "PBE0-D3(BJ) against ωB97M-V": {"on_each_member's_sign": {"agree": 2, "disagree": 0}, "on_each_pair's_order": {"agree": 1, "disagree": 0}, "mean_difference": -1.6, "mean_absolute_difference_as_percent_of_the_mean_size": 4.3, "mean_absolute_difference_in_changes_between_members_as_percent_of_their_mean_size": 27.6}, "r²SCAN-D4 against ωB97M-V": {"on_each_member's_sign": {"agree": 2, "disagree": 0}, "on_each_pair's_order": {"agree": 1, "disagree": 0}, "mean_difference": -4.1, "mean_absolute_difference_as_percent_of_the_mean_size": 4.7, "mean_absolute_difference_in_changes_between_members_as_percent_of_their_mean_size": 30.3}}}, {"quantity": "the enthalpy of the fastest path's highest saddle over the free reactants at 298 K, in kJ/mol", "methods_and_checks": ["Single points in def2-TZVPD in PySCF, on ωB97X-D3(BJ) structures (or in a few cases ωB97X-V's) that the learned potential OrbMol-v2 proposed, with harmonic thermal terms. Each is one reaction of free molecules in the gas, which was listed by rule, and the pair may react faster in another way. Against measurements on small molecules, ωB97M-V missed three of our five marks. Its reaction enthalpies are off by 7 kJ/mol on average (8%) in 27 cases with no transition metal, which passed, and by 20 (24%) in 14 with one, which missed. Its 16 rates of abstraction are off threefold on average, which passed. Its 12 other rates are off twentyfold, and their changes between like cases by 106%, which missed. The worst are its only two of transition metals: Ti(NMe2)4 with NH3 is ten million times too slow, for no known reason, and Fe(CO)4 with H2, which changes spin, 20,000 times too fast. Its 20 activation energies are off by 7 kJ/mol (42%), which missed. In that order CCSD(T), which lacks that Ti case, is off by 6%, 16%, elevenfold, eightfold and 21%. Four more cases have no calculated rate. Nearly all the rates are of silanes and germanes, and none is of Mo, W, Ru, Rh or Ir, nor of an exchange between centres, a silylation, an addition to an oxo or a transfer of O."], "members": [{"member": "Ru(EtCp)(dmpd) + HCl → Ru(EtCp)Cl + Hdmpd (dmpd is 2,4-dimethylpentadienyl, C7H11) (EtCp is ethylcyclopentadienyl, C7H9)", "ωB97M-V": 46.7, "PW6B95-D3(BJ)": 40.7, "PBE0-D3(BJ)": 45.9, "r²SCAN-D4": 37.7}, {"member": "Ru(dmpd)2 + HCl → Ru(dmpd)Cl + Hdmpd (dmpd is 2,4-dimethylpentadienyl, C7H11)", "ωB97M-V": 43.2, "PW6B95-D3(BJ)": 34.9, "PBE0-D3(BJ)": 41.1, "r²SCAN-D4": 32.8}], "agreement": {"margin": 4.0, "all methods": {"on_each_member's_sign": {"agree": 2, "disagree": 0}, "on_each_pair's_order": {"agree": 0, "disagree": 0, "too_close_to_tell": 1}}, "PW6B95-D3(BJ) against ωB97M-V": {"on_each_member's_sign": {"agree": 2, "disagree": 0}, "on_each_pair's_order": {"agree": 0, "disagree": 0, "too_close_to_tell": 1}, "mean_difference": -7.15, "mean_absolute_difference_as_percent_of_the_mean_size": 15.9, "mean_absolute_difference_in_changes_between_members_as_percent_of_their_mean_size": null}, "PBE0-D3(BJ) against ωB97M-V": {"on_each_member's_sign": {"agree": 2, "disagree": 0}, "on_each_pair's_order": {"agree": 0, "disagree": 0, "too_close_to_tell": 1}, "mean_difference": -1.45, "mean_absolute_difference_as_percent_of_the_mean_size": 3.2, "mean_absolute_difference_in_changes_between_members_as_percent_of_their_mean_size": null}, "r²SCAN-D4 against ωB97M-V": {"on_each_member's_sign": {"agree": 2, "disagree": 0}, "on_each_pair's_order": {"agree": 0, "disagree": 0, "too_close_to_tell": 1}, "mean_difference": -9.7, "mean_absolute_difference_as_percent_of_the_mean_size": 21.6, "mean_absolute_difference_in_changes_between_members_as_percent_of_their_mean_size": null}}}]}